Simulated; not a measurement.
{"subject": "Diffusion of Pd along the Σ11 (113)[1-10] symmetric tilt boundary of Ir (fcc)", "series": ["Solutes and the host's own atoms diffusing along the Σ11 (113)[1-10] symmetric tilt boundary of Ir (fcc), in which the moving element changes", "Diffusion of Pd along grain boundaries of Ir (fcc), in which the boundary changes", "Diffusion of Pd along the Σ11 (113)[1-10] symmetric tilt boundary of metals, in which the host changes"], "method": "Plane-wave PAW r²SCAN, at a cutoff of 570 eV, with no spin–orbit coupling, zero-point energy, tunnelling or entropy. The periodic cell has 154 sites and one defect, 9.0 Å from its images. Its size is fixed, as are the atoms at its second boundary, 12.9 Å away. The perfect crystal's cell has 108 sites, and meshes that are about as dense. A learned potential proposed the defect's forms and the hops between them, some of several atoms at once, within about 4.5 Å of the boundary. An optimiser of ours then relaxed on r²SCAN's forces the forms that might be lowest, and the forms and saddles of the lowest routes, aiming at 0.03 eV/Å, on 4 k-points and with a Gaussian smearing of 0.25 eV. Those runs had no spin. It passed by those of the host's hops that the potential, corrected by the case's DFT results, put about 0.3 eV or more under their route's top. Hops in which atoms pass from site to site in a ring round the cell were left out. Each relaxed hop was traced from end to end, in steps that move no atom by more than about 1 Å, so a short one may have no points but its ends and its top. No frequencies were calculated. Each energy is a single point on 28 k-points, with a search for lower electronic states, extrapolated from a smearing of 0.15 eV. There the program solves a few k-points and interpolates to the rest, and the search's trials take a coarser mesh. The other methods are such single points on r²SCAN's deciding structures, on 28 k-points, scaled to their own volume of Ir: PBEsol (360 eV, lengths × 0.9959) and RPBE (360 eV, lengths × 1.011). Lengths, charges and moments are r²SCAN's. A route is a chain of hops that carries Pd on without end, at least partly along the named direction, and its migration barrier is its highest point over that defect's lowest form. A guest and its vacancy or extra atom travel together, within about half the cell's width, so routes on which they part are left out. Each activation energy counts from the lowest state in its own cell, so where the boundary binds the mover it can have a higher one than the crystal and still carry more. An activation energy adds the cost of forming that defect from the lowest state of Pd in the same cell, with the host's atoms taken from or given to the perfect crystal.", "known_errors": "In random cases without a gap, a second search, twice as hard and on another potential, changed the easiest direction's value by 0.03 eV on average (2% of the mean value), and by over 0.1 eV in 4 of 32, and the other direction's by 0.02 eV on average (1% of the mean value), and by over 0.1 eV in 3 of 32. In tests, mostly of metals' grain boundaries, a new search in a cell of about twice the area changed the easiest direction's value by 0.15 eV on average (8% of the mean value), and by over 0.1 eV in 7 of 12, and the other direction's by 0.13 eV on average (6% of the mean value), and by over 0.1 eV in 3 of 11. One ordered boundary or interface at 0 K isn't a real one, which is more disordered and has many routes.", "lab_check": "This sort missed its lab check, of activation energies in metals. Differences between guests in one metal were off by 0.41 eV, or 148% of their measured size. Differences between metals' self-diffusion were off by 0.50 eV, or 54% of their measured size. Most guests' measurements are of the triple product, which includes segregation, and were compared with the route's top over the guest in the perfect crystal. The median of three of our higher-energy boundaries stood for a polycrystal. Each was taken in its easiest direction, though a real polycrystal needs the harder ones too.", "clean_boundary": {"method": "r²SCAN", "crystal": "fcc", "sigma": 11, "disorientation_deg": 50.48, "energy_J_m2": 0.605, "excess_volume_A": 0.13, "work_of_separation_J_m2": 5.66, "roomiest_hole_radius_A": 2.08, "roomiest_hole_radius_in_the_bulk_A": 1.92, "repeat_in_coincidence_cells": 1, "found_by": "A search of 2,755 trials on interatomic potentials, ranked by the learned PET-MAD, varied the grains' slide, the boundary's number of atoms and its repeat, at the crystal's composition. r²SCAN relaxed the lowest candidates, and this is the lowest of those that ended soundly, or the simplest that ties with it."}, "in_the_perfect_crystal": [{"defect": "Pd on a site", "searched": {"PET-MAD": {"starts": 5, "forms": 1}, "r²SCAN": {"forms": 1}}, "forms": [{"form": "A", "Pd": {"neighbours_A": {"Ir": [2.74, 2.74, 2.74, 2.74, 2.74, 2.74, 2.74, 2.74, 2.74, 2.74, 2.74, 2.74]}, "next_atom_beyond_those_A": 3.83, "Voronoi_volume_A3": 14.5, "from_the_nearest_Ir_site_A": 0.0, "Bader_charge_e": 0.05}, "over_the_lowest_form_eV": {"r²SCAN": 0.0}}], "lowest_form_over_the_lowest_state_of_Pd_here_eV": {"r²SCAN": 0.0, "PBEsol": 0.0, "RPBE": 0.0}}, {"defect": "Pd in place of Ir, with one Ir vacancy", "searched": {"PET-MAD": {"starts": 20, "forms": 4, "paths": 10}, "r²SCAN": {"forms": 3, "paths": 2, "further_tops_looked_at": 1}}, "forms": [{"form": "A", "Pd": {"neighbours_A": {"Ir": [2.69, 2.69, 2.69, 2.69, 2.72, 2.72, 2.77, 2.77, 2.77, 2.77, 2.83]}, "next_atom_beyond_those_A": 3.74, "Voronoi_volume_A3": 15.8, "from_the_nearest_Ir_site_A": 0.1, "Bader_charge_e": 0.05}, "emptiest_Ir_site_before_it_was_emptied": {"neighbours_A": {"Ir": [2.72, 2.72, 2.72, 2.72, 2.72, 2.72, 2.72, 2.72, 2.72, 2.72, 2.72, 2.72]}, "next_atom_beyond_those_A": 3.84, "Voronoi_volume_A3": 14.2}, "nearest_atom_to_that_site_now_A": 2.62, "Pd_to_that_A": 2.62, "over_the_lowest_form_eV": {"r²SCAN": 0.0}}, {"form": "B", "Pd": {"neighbours_A": {"Ir": [2.74, 2.74, 2.74, 2.74, 2.74, 2.74, 2.74, 2.74, 2.75, 2.75, 2.75, 2.75]}, "next_atom_beyond_those_A": 3.83, "Voronoi_volume_A3": 14.6, "from_the_nearest_Ir_site_A": 0.01, "Bader_charge_e": 0.04}, "emptiest_Ir_site_before_it_was_emptied": {"neighbours_A": {"Ir": [2.72, 2.72, 2.72, 2.72, 2.72, 2.72, 2.72, 2.72, 2.72, 2.72, 2.72, 2.72]}, "next_atom_beyond_those_A": 3.84, "Voronoi_volume_A3": 14.2}, "nearest_atom_to_that_site_now_A": 2.65, "Pd_to_that_A": 4.7, "over_the_lowest_form_eV": {"r²SCAN": 0.05}}, {"form": "C", "Pd": {"neighbours_A": {"Ir": [2.74, 2.74, 2.74, 2.74, 2.74, 2.74, 2.74, 2.74, 2.74, 2.74, 2.75, 2.8]}, "next_atom_beyond_those_A": 3.83, "Voronoi_volume_A3": 14.6, "from_the_nearest_Ir_site_A": 0.0, "Bader_charge_e": 0.06}, "emptiest_Ir_site_before_it_was_emptied": {"neighbours_A": {"Ir": [2.72, 2.72, 2.72, 2.72, 2.72, 2.72, 2.72, 2.72, 2.72, 2.72, 2.72, 2.72]}, "next_atom_beyond_those_A": 3.84, "Voronoi_volume_A3": 14.2}, "nearest_atom_to_that_site_now_A": 2.64, "Pd_to_that_A": 5.44, "over_the_lowest_form_eV": {"r²SCAN": 0.09}}], "lowest_form_over_the_lowest_state_of_Pd_here_eV": {"r²SCAN": 1.56, "PBEsol": 1.8, "RPBE": 1.47}, "main_hops": [{"hop": 1, "between_forms": ["A", "A"], "atoms_that_move_A": [["Pd", 2.53]], "Pd_at_the_top": {"neighbours_A": {"Ir": [2.5, 2.5, 2.5, 2.5, 2.96, 2.96, 2.96, 2.96]}, "next_atom_beyond_those_A": 3.57, "Voronoi_volume_A3": 18.0, "Bader_charge_e": 0.09}, "top_over_its_two_ends_eV": {"r²SCAN": [1.69, 1.69]}, "top_over_the_lowest_form_eV": {"r²SCAN": 1.69}}, {"hop": 2, "between_forms": ["A", "B"], "atoms_that_move_A": [["Ir", 2.62]], "Ir_at_the_top": {"neighbours_A": {"Ir": [2.48, 2.49, 2.49, 2.5, 2.87, 2.92, 2.92, 2.93]}, "next_atom_beyond_those_A": 3.53, "Voronoi_volume_A3": 17.7, "Bader_charge_e": 0.09}, "top_over_its_two_ends_eV": {"r²SCAN": [2.6, 2.55]}, "top_over_the_lowest_form_eV": {"r²SCAN": 2.6}}], "lowest_route_in_any_direction": {"hops_in_a_repeat": 7, "repeat_A": 2.72, "highest_hop": 2, "migration_barrier_eV": {"r²SCAN": 2.6, "PBEsol": 2.74, "RPBE": 2.44}}}, {"defect": "Pd as an interstitial, or on a site beside an interstitial Ir atom", "not_calculated": "The learned potential put this defect's forms, and any routes that it found, over 1 eV above another's."}], "at_the_boundary": [{"defect": "Pd on a site", "searched": {"PET-MAD": {"starts": 20, "forms": 4}, "r²SCAN": {"forms": 3}}, "forms": [{"form": "A", "Pd": {"height_A": 0.0, "neighbours_A": {"Ir": [2.75, 2.75, 2.76, 2.76, 2.76, 2.77, 2.78, 2.78, 2.8, 2.8, 2.81, 2.81]}, "next_atom_beyond_those_A": 3.86, "Voronoi_volume_A3": 15.4, "from_the_nearest_Ir_site_A": 0.04, "Bader_charge_e": 0.05}, "over_the_lowest_form_eV": {"r²SCAN": 0.0}}], "lowest_form_over_the_lowest_state_of_Pd_here_eV": {"r²SCAN": 0.0, "PBEsol": 0.0, "RPBE": 0.0}}, {"defect": "Pd in place of Ir, with one Ir vacancy", "searched": {"PET-MAD": {"starts": 103, "forms": 79, "paths": 210}, "r²SCAN": {"forms": 13, "paths": 9, "further_tops_looked_at": 4}}, "forms": [{"form": "A", "Pd": {"height_A": 1.05, "neighbours_A": {"Ir": [2.7, 2.72, 2.72, 2.73, 2.73, 2.74, 2.74, 2.8, 2.88, 2.88]}, "next_atom_beyond_those_A": 3.56, "Voronoi_volume_A3": 17.5, "from_the_nearest_Ir_site_A": 0.25, "Bader_charge_e": 0.09}, "emptiest_Ir_site_before_it_was_emptied": {"height_A": 1.29, "neighbours_A": {"Ir": [2.58, 2.67, 2.67, 2.67, 2.67, 2.68, 2.72, 2.72, 2.76, 2.76, 2.8]}, "next_atom_beyond_those_A": 3.75, "Voronoi_volume_A3": 14.6}, "nearest_atom_to_that_site_now_A": 2.34, "Pd_to_that_A": 2.34, "over_the_lowest_form_eV": {"r²SCAN": 0.0}}, {"form": "B", "Pd": {"height_A": 0.04, "neighbours_A": {"Ir": [2.72, 2.72, 2.73, 2.76, 2.76, 2.76, 2.76, 2.77, 2.79, 2.8, 2.84]}, "next_atom_beyond_those_A": 3.82, "Voronoi_volume_A3": 16.2, "from_the_nearest_Ir_site_A": 0.05, "Bader_charge_e": 0.04}, "emptiest_Ir_site_before_it_was_emptied": {"height_A": 1.29, "neighbours_A": {"Ir": [2.58, 2.67, 2.67, 2.67, 2.67, 2.68, 2.72, 2.72, 2.76, 2.76, 2.8]}, "next_atom_beyond_those_A": 3.75, "Voronoi_volume_A3": 14.6}, "nearest_atom_to_that_site_now_A": 2.52, "Pd_to_that_A": 2.72, "over_the_lowest_form_eV": {"r²SCAN": 0.2}}, {"form": "C", "Pd": {"height_A": 1.28, "neighbours_A": {"Ir": [2.58, 2.66, 2.67, 2.69, 2.73, 2.73, 2.74, 2.79, 2.81, 2.82]}, "next_atom_beyond_those_A": 3.61, "Voronoi_volume_A3": 16.3, "from_the_nearest_Ir_site_A": 0.08, "Bader_charge_e": 0.05}, "emptiest_Ir_site_before_it_was_emptied": {"height_A": 1.29, "neighbours_A": {"Ir": [2.58, 2.67, 2.67, 2.67, 2.67, 2.68, 2.72, 2.72, 2.76, 2.76, 2.8]}, "next_atom_beyond_those_A": 3.75, "Voronoi_volume_A3": 14.6}, "nearest_atom_to_that_site_now_A": 2.49, "Pd_to_that_A": 2.64, "over_the_lowest_form_eV": {"r²SCAN": 0.21}}, {"form": "D", "Pd": {"height_A": 1.25, "neighbours_A": {"Ir": [2.57, 2.7, 2.71, 2.71, 2.72, 2.73, 2.73, 2.75, 2.76, 2.77, 2.8]}, "next_atom_beyond_those_A": 3.71, "Voronoi_volume_A3": 14.9, "from_the_nearest_Ir_site_A": 0.04, "Bader_charge_e": 0.03}, "emptiest_Ir_site_before_it_was_emptied": {"height_A": 1.29, "neighbours_A": {"Ir": [2.58, 2.67, 2.67, 2.67, 2.67, 2.68, 2.72, 2.72, 2.76, 2.76, 2.8]}, "next_atom_beyond_those_A": 3.75, "Voronoi_volume_A3": 14.6}, "nearest_atom_to_that_site_now_A": 2.5, "Pd_to_that_A": 3.72, "over_the_lowest_form_eV": {"r²SCAN": 0.36}}, {"form": "E", "Pd": {"height_A": 1.23, "neighbours_A": {"Ir": [2.55, 2.69, 2.69, 2.7, 2.72, 2.74, 2.74, 2.77, 2.78, 2.83]}, "next_atom_beyond_those_A": 3.64, "Voronoi_volume_A3": 16.1, "from_the_nearest_Ir_site_A": 0.09, "Bader_charge_e": 0.04}, "emptiest_Ir_site_before_it_was_emptied": {"height_A": 0.0, "neighbours_A": {"Ir": [2.72, 2.72, 2.74, 2.74, 2.74, 2.74, 2.76, 2.76, 2.76, 2.76, 2.8, 2.8]}, "next_atom_beyond_those_A": 3.9, "Voronoi_volume_A3": 15.0}, "nearest_atom_to_that_site_now_A": 2.68, "Pd_to_that_A": 2.68, "over_the_lowest_form_eV": {"r²SCAN": 0.48}}, {"form": "F", "Pd": {"height_A": 1.26, "neighbours_A": {"Ir": [2.58, 2.69, 2.7, 2.71, 2.72, 2.72, 2.74, 2.75, 2.78, 2.8, 2.81]}, "next_atom_beyond_those_A": 3.7, "Voronoi_volume_A3": 15.0, "from_the_nearest_Ir_site_A": 0.04, "Bader_charge_e": 0.03}, "emptiest_Ir_site_before_it_was_emptied": {"height_A": 0.0, "neighbours_A": {"Ir": [2.72, 2.72, 2.74, 2.74, 2.74, 2.74, 2.76, 2.76, 2.76, 2.76, 2.8, 2.8]}, "next_atom_beyond_those_A": 3.9, "Voronoi_volume_A3": 15.0}, "nearest_atom_to_that_site_now_A": 2.69, "Pd_to_that_A": 3.86, "over_the_lowest_form_eV": {"r²SCAN": 0.55}}], "lowest_form_over_the_lowest_state_of_Pd_here_eV": {"r²SCAN": 1.26, "PBEsol": 1.49, "RPBE": 1.18}, "main_hops": [{"hop": 1, "between_forms": ["C", "C"], "atoms_that_move_A": [["Pd", 2.56]], "Pd_at_the_top": {"height_A": 1.05, "neighbours_A": {"Ir": [2.5, 2.56, 2.57, 2.62, 2.78, 2.79, 2.97, 3.05]}, "next_atom_beyond_those_A": 3.26, "Voronoi_volume_A3": 17.8, "Bader_charge_e": 0.08}, "top_over_its_two_ends_eV": {"r²SCAN": [0.57, 0.57]}, "top_over_the_lowest_form_eV": {"r²SCAN": 0.78}}, {"hop": 2, "between_forms": ["A", "D"], "atoms_that_move_A": [["Ir", 2.66]], "Ir_at_the_top": {"height_A": 1.03, "neighbours_A": {"Ir": [2.48, 2.56, 2.59, 2.71, 2.72, 2.92, 3.01], "Pd": [2.54]}, "next_atom_beyond_those_A": 3.32, "Voronoi_volume_A3": 17.3, "Bader_charge_e": 0.05}, "top_over_its_two_ends_eV": {"r²SCAN": [1.41, 1.05]}, "top_over_the_lowest_form_eV": {"r²SCAN": 1.41}}, {"hop": 3, "between_forms": ["D", "C"], "atoms_that_move_A": [["Ir", 2.41]], "Ir_at_the_top": {"height_A": 0.07, "neighbours_A": {"Ir": [2.5, 2.56, 2.57, 2.83, 2.87, 2.98], "Pd": [2.92]}, "next_atom_beyond_those_A": 3.28, "Voronoi_volume_A3": 18.6, "Bader_charge_e": 0.1}, "top_over_its_two_ends_eV": {"r²SCAN": [1.08, 1.24]}, "top_over_the_lowest_form_eV": {"r²SCAN": 1.45}}, {"hop": 4, "between_forms": ["E", "B"], "atoms_that_move_A": [["Pd", 2.64]], "Pd_at_the_top": {"height_A": 0.77, "neighbours_A": {"Ir": [2.44, 2.46, 2.49, 2.62, 2.84, 2.91, 2.92]}, "next_atom_beyond_those_A": 3.36, "Voronoi_volume_A3": 18.4, "Bader_charge_e": 0.07}, "top_over_its_two_ends_eV": {"r²SCAN": [1.41, 1.69]}, "top_over_the_lowest_form_eV": {"r²SCAN": 1.89}}, {"hop": 5, "between_forms": ["one that isn't listed", "C"], "atoms_that_move_A": [["Ir", 2.69]], "Ir_at_the_top": {"height_A": 0.76, "neighbours_A": {"Ir": [2.42, 2.42, 2.46, 2.63, 2.79, 2.86, 2.86]}, "next_atom_beyond_those_A": 3.39, "Voronoi_volume_A3": 18.1, "Bader_charge_e": 0.07}, "top_over_the_lowest_form_eV": {"r²SCAN": 2.48}}, {"hop": 6, "between_forms": ["F", "C"], "atoms_that_move_A": [["Ir", 2.75]], "Ir_at_the_top": {"height_A": 0.72, "neighbours_A": {"Ir": [2.38, 2.48, 2.49]}, "next_atom_beyond_those_A": 2.79, "Voronoi_volume_A3": 18.6, "Bader_charge_e": 0.1}, "top_over_its_two_ends_eV": {"r²SCAN": [1.95, 2.29]}, "top_over_the_lowest_form_eV": {"r²SCAN": 2.5}}], "lowest_route_along_[1-10]": {"hops_in_a_repeat": 5, "repeat_A": {"[1-10]": 2.72, "[33-2]": 0.0}, "highest_hop": 3, "migration_barrier_eV": {"r²SCAN": 1.45, "PBEsol": 1.44, "RPBE": 1.35}}, "lowest_route_along_[33-2]": {"hops_in_a_repeat": 9, "repeat_A": {"[1-10]": 1.36, "[33-2]": 4.51}, "highest_hop": 6, "migration_barrier_eV": {"r²SCAN": 2.5, "PBEsol": 2.61, "RPBE": 2.32}}}, {"defect": "Pd as an interstitial, or on a site beside an interstitial Ir atom", "not_calculated": "The learned potential put this defect's forms, and any routes that it found, over 1 eV above another's."}], "result": {"in the perfect crystal": {"carried_in_r²SCAN_by": "Pd in place of Ir, with one Ir vacancy", "activation_energy_eV": {"r²SCAN": 4.17, "PBEsol": 4.54, "RPBE": 3.91}}, "along [1-10]": {"carried_in_r²SCAN_by": "Pd in place of Ir, with one Ir vacancy", "activation_energy_eV": {"r²SCAN": 2.71, "PBEsol": 2.93, "RPBE": 2.53}}, "along [33-2]": {"carried_in_r²SCAN_by": "Pd in place of Ir, with one Ir vacancy", "activation_energy_eV": {"r²SCAN": 3.76, "PBEsol": 4.1, "RPBE": 3.5}}, "segregation_energy_eV_negative_if_bound": {"r²SCAN": -0.23, "PBEsol": -0.22, "RPBE": -0.23}, "easiest_top_over_the_lowest_state_in_the_perfect_crystal_eV": {"r²SCAN": 2.48, "PBEsol": 2.71, "RPBE": 2.3}, "easiest_direction_less_the_perfect_crystal_eV": {"r²SCAN": -1.46, "PBEsol": -1.61, "RPBE": -1.38}, "agreement": "The methods agree on the sign. In r²SCAN, PBEsol and RPBE the activation energy is lower along the boundary. They span 0.23 eV, or 14% of the largest.", "with_the_segregation_energy_counted": {"about": "That difference plus the segregation energy is the change in the activation energy of the flux of Pd, while it's dilute and in equilibrium with the perfect crystal. A strongly bound one soon fills its sites, and then gains less.", "easiest_direction_less_the_perfect_crystal_eV": {"r²SCAN": -1.69, "PBEsol": -1.84, "RPBE": -1.61}, "agreement": "The methods agree on the sign. In r²SCAN, PBEsol and RPBE that flux has a lower activation energy along the boundary. They span 0.23 eV, or 12% of the largest."}, "log10_rates": {"about": "The common logarithm of (kT/h) exp(−E/kT), per second, with that activation energy as E. The prefactor is assumed, and entropies and correlation are left out, so it may be off by a few powers of ten.", "at_100_C": {"easiest direction": {"r²SCAN": -23.7, "PBEsol": -26.7, "RPBE": -21.3, "spread": 5.4}, "perfect crystal": {"r²SCAN": -43.4, "PBEsol": -48.4, "RPBE": -39.9, "spread": 8.5}}, "at_400_C": {"easiest direction": {"r²SCAN": -7.1, "PBEsol": -8.8, "RPBE": -5.8, "spread": 3.0}, "perfect crystal": {"r²SCAN": -18.1, "PBEsol": -20.8, "RPBE": -16.1, "spread": 4.7}}}}, "structures": {"of": "Pd in place of Ir, with one Ir vacancy, at the boundary, relaxed in r²SCAN", "cell_A": [[9.5158, -4.5086, 0.0], [0.0, 9.0173, 0.0], [0.0, 0.0, 25.7641]], "boundary_at_z_A": 12.88, "symbols": "Ir Ir Ir Ir Ir Ir Ir Ir Ir Ir Ir Ir Ir Ir Ir Ir Ir Ir Ir Ir Ir Ir Ir Ir Ir Ir Ir Ir Ir Ir Ir Ir Ir Ir Ir Ir Ir Ir Ir Ir Ir Ir Ir Ir Ir Ir Ir Ir Ir Ir Ir Ir Ir Ir Ir Ir Ir Ir Ir Ir Ir Ir Ir Ir Ir Ir Ir Ir Ir Ir Ir Ir Ir Ir Ir Ir Ir Ir Ir Ir Ir Ir Ir Ir Ir Ir Ir Ir Ir Ir Ir Ir Ir Ir Ir Ir Ir Ir Ir Ir Ir Ir Ir Ir Ir Ir Ir Ir Ir Ir Ir Ir Ir Ir Ir Ir Ir Ir Ir Ir Ir Ir Ir Ir Ir Ir Ir Ir Ir Ir Ir Ir Ir Ir Ir Ir Ir Ir Ir Ir Ir Ir Ir Ir Ir Ir Ir Ir Ir Ir Ir Ir Pd", "lowest_form_A": [[0.68, 2.23, 0.0], [2.04, 0.2, 1.29], [2.04, 0.2, 24.47], [2.04, 6.74, 0.0], [3.4, 4.71, 1.29], [3.4, 4.71, 24.47], [3.4, 2.23, 0.0], [4.76, 0.2, 1.29], [4.76, 0.2, 24.47], [4.76, 6.74, 0.0], [6.12, 4.71, 1.29], [6.12, 4.71, 24.47], [6.12, 2.23, 0.0], [7.48, 0.2, 1.29], [7.48, 0.2, 24.47], [7.48, 6.74, 0.0], [8.84, 4.71, 1.29], [8.84, 4.71, 24.47], [8.84, 2.23, 0.0], [10.2, 0.2, 1.29], [10.2, 0.2, 24.47], [2.04, 2.67, 2.35], [0.68, 0.62, 3.56], [3.4, 3.07, 4.7], [2.04, 1.03, 5.87], [2.04, 3.48, 7.04], [0.69, 1.44, 8.2], [3.4, 3.89, 9.34], [2.04, 1.86, 10.58], [3.4, 2.26, 12.91], [2.04, 1.87, 15.2], [3.38, 3.89, 16.4], [0.69, 1.44, 17.57], [2.04, 3.48, 18.73], [2.04, 1.02, 19.89], [3.4, 3.07, 21.06], [0.68, 0.62, 22.2], [2.04, 2.67, 23.42], [3.4, 7.18, 2.35], [2.04, 5.13, 3.56], [4.76, 7.58, 4.7], [3.4, 5.53, 5.87], [3.4, 7.99, 7.02], [2.04, 5.95, 8.22], [4.76, 8.39, 9.33], [3.4, 6.36, 10.55], [3.41, 8.82, 11.6], [4.74, 6.76, 12.89], [3.42, 8.82, 14.17], [3.38, 6.32, 15.2], [4.76, 8.39, 16.43], [2.04, 5.95, 17.53], [3.4, 7.99, 18.74], [3.4, 5.53, 19.89], [4.76, 7.58, 21.06], [2.04, 5.12, 22.2], [3.4, 7.18, 23.42], [4.76, 2.67, 2.35], [3.4, 0.62, 3.56], [6.11, 3.07, 4.71], [4.76, 1.02, 5.87], [4.75, 3.49, 7.04], [3.4, 1.44, 8.2], [6.12, 3.89, 9.34], [4.74, 1.85, 10.55], [4.76, 4.3, 11.61], [6.12, 2.27, 12.88], [4.73, 4.3, 14.17], [4.74, 1.86, 15.22], [6.11, 3.89, 16.43], [3.39, 1.44, 17.57], [4.76, 3.48, 18.73], [4.76, 1.02, 19.9], [6.11, 3.07, 21.05], [3.4, 0.62, 22.2], [4.76, 2.67, 23.42], [6.12, 7.18, 2.35], [4.76, 5.13, 3.56], [7.48, 7.58, 4.71], [6.12, 5.54, 5.87], [6.12, 7.99, 7.02], [4.76, 5.94, 8.2], [7.48, 8.4, 9.34], [6.12, 6.34, 10.55], [6.12, 8.82, 11.6], [7.48, 6.78, 12.88], [6.12, 8.81, 14.18], [6.12, 6.34, 15.22], [7.49, 8.4, 16.43], [4.76, 5.94, 17.56], [6.12, 7.99, 18.74], [6.12, 5.53, 19.89], [7.49, 7.58, 21.05], [4.76, 5.13, 22.2], [6.12, 7.18, 23.42], [7.48, 2.67, 2.35], [6.12, 0.62, 3.56], [8.83, 3.07, 4.7], [7.48, 1.03, 5.87], [7.48, 3.48, 7.02], [6.11, 1.43, 8.2], [8.84, 3.88, 9.33], [7.47, 1.84, 10.55], [7.48, 4.31, 11.6], [8.86, 2.25, 12.89], [7.48, 4.3, 14.18], [7.48, 1.83, 15.22], [8.84, 3.88, 16.43], [6.11, 1.42, 17.56], [7.48, 3.48, 18.74], [7.48, 1.02, 19.89], [8.84, 3.07, 21.06], [6.12, 0.62, 22.2], [7.48, 2.67, 23.41], [8.84, 7.18, 2.35], [7.48, 5.13, 3.56], [10.2, 7.58, 4.7], [8.84, 5.54, 5.87], [8.84, 8.0, 7.04], [7.48, 5.94, 8.2], [10.2, 8.4, 9.34], [8.85, 6.36, 10.55], [8.83, 8.81, 11.61], [10.2, 6.76, 12.91], [8.87, 8.8, 14.17], [8.86, 6.37, 15.22], [10.22, 8.4, 16.4], [7.48, 5.93, 17.56], [8.84, 7.99, 18.73], [8.84, 5.53, 19.9], [10.2, 7.58, 21.06], [7.48, 5.13, 22.2], [8.84, 7.18, 23.42], [10.2, 2.67, 2.35], [8.83, 0.62, 3.56], [11.55, 3.07, 4.7], [10.2, 1.03, 5.87], [10.2, 3.48, 7.02], [8.84, 1.44, 8.2], [11.56, 3.9, 9.34], [10.19, 1.85, 10.55], [10.18, 4.31, 11.6], [11.56, 2.33, 12.89], [10.19, 4.31, 14.17], [10.22, 1.81, 15.2], [11.56, 3.89, 16.42], [8.84, 1.43, 17.56], [10.2, 3.48, 18.74], [10.2, 1.02, 19.89], [11.56, 3.07, 21.06], [8.84, 0.62, 22.2], [10.2, 2.67, 23.42], [2.04, 4.36, 11.83]], "top_of_the_easiest_route_A": [[0.68, 2.23, 0.0], [2.04, 0.2, 1.29], [2.04, 0.2, 24.47], [2.04, 6.74, 0.0], [3.4, 4.71, 1.29], [3.4, 4.71, 24.47], [3.4, 2.23, 0.0], [4.76, 0.2, 1.29], [4.76, 0.2, 24.47], [4.76, 6.74, 0.0], [6.12, 4.71, 1.29], [6.12, 4.71, 24.47], [6.12, 2.23, 0.0], [7.48, 0.2, 1.29], [7.48, 0.2, 24.47], [7.48, 6.74, 0.0], [8.84, 4.71, 1.29], [8.84, 4.71, 24.47], [8.84, 2.23, 0.0], [10.2, 0.2, 1.29], [10.2, 0.2, 24.47], [2.04, 2.67, 2.35], [0.68, 0.62, 3.56], [3.4, 3.07, 4.69], [2.04, 1.02, 5.87], [2.04, 3.48, 7.03], [0.69, 1.42, 8.2], [3.43, 3.89, 9.3], [2.05, 1.83, 10.52], [3.4, 2.21, 12.91], [2.16, 4.31, 14.18], [2.05, 1.86, 15.22], [3.43, 3.89, 16.42], [0.69, 1.42, 17.56], [2.04, 3.48, 18.73], [2.04, 1.02, 19.9], [3.4, 3.07, 21.07], [0.68, 0.62, 22.2], [2.04, 2.67, 23.42], [3.4, 7.18, 2.35], [2.04, 5.13, 3.56], [4.76, 7.58, 4.7], [3.4, 5.53, 5.87], [3.39, 7.99, 7.02], [2.04, 5.94, 8.22], [4.75, 8.4, 9.34], [3.42, 6.38, 10.52], [3.4, 8.84, 11.6], [4.76, 6.86, 12.88], [3.41, 8.83, 14.17], [3.41, 6.35, 15.22], [4.77, 8.4, 16.43], [2.04, 5.94, 17.56], [3.4, 7.99, 18.74], [3.4, 5.53, 19.89], [4.76, 7.58, 21.06], [2.04, 5.13, 22.2], [3.4, 7.18, 23.42], [4.76, 2.67, 2.34], [3.4, 0.62, 3.56], [6.11, 3.07, 4.7], [4.76, 1.02, 5.86], [4.75, 3.49, 7.02], [3.4, 1.44, 8.18], [6.09, 3.89, 9.34], [4.74, 1.88, 10.55], [4.82, 4.36, 12.82], [6.16, 2.18, 12.88], [4.76, 1.85, 15.23], [6.09, 3.89, 16.43], [3.4, 1.44, 17.58], [4.76, 3.48, 18.74], [4.76, 1.02, 19.9], [6.12, 3.07, 21.07], [3.4, 0.62, 22.2], [4.76, 2.67, 23.42], [6.12, 7.18, 2.35], [4.76, 5.13, 3.56], [7.48, 7.58, 4.71], [6.12, 5.53, 5.88], [6.12, 7.99, 7.02], [4.76, 5.95, 8.22], [7.46, 8.39, 9.34], [6.1, 6.34, 10.54], [6.12, 8.83, 11.59], [7.48, 6.77, 12.88], [6.13, 8.82, 14.17], [6.11, 6.35, 15.23], [7.48, 8.39, 16.43], [4.76, 5.95, 17.55], [6.12, 7.99, 18.74], [6.12, 5.53, 19.89], [7.48, 7.58, 21.06], [4.76, 5.13, 22.2], [6.12, 7.18, 23.42], [7.48, 2.67, 2.34], [6.12, 0.62, 3.56], [8.82, 3.07, 4.72], [7.47, 1.03, 5.87], [7.47, 3.49, 7.03], [6.11, 1.44, 8.19], [8.82, 3.89, 9.35], [7.46, 1.86, 10.53], [7.37, 4.31, 11.6], [8.85, 2.26, 12.88], [7.36, 4.31, 14.15], [7.47, 1.86, 15.23], [8.82, 3.89, 16.42], [6.12, 1.44, 17.58], [7.48, 3.48, 18.74], [7.48, 1.02, 19.9], [8.83, 3.07, 21.05], [6.12, 0.62, 22.2], [7.48, 2.67, 23.42], [8.84, 7.18, 2.35], [7.48, 5.13, 3.56], [10.2, 7.58, 4.71], [8.84, 5.54, 5.88], [8.84, 8.0, 7.03], [7.48, 5.94, 8.2], [10.2, 8.4, 9.33], [8.84, 6.36, 10.55], [8.83, 8.82, 11.59], [10.2, 6.77, 12.89], [8.86, 8.81, 14.16], [8.84, 6.34, 15.22], [10.21, 8.4, 16.42], [7.48, 5.94, 17.56], [8.84, 7.99, 18.74], [8.84, 5.53, 19.89], [10.21, 7.58, 21.05], [7.48, 5.13, 22.2], [8.84, 7.18, 23.42], [10.2, 2.67, 2.35], [8.83, 0.62, 3.56], [11.55, 3.07, 4.7], [10.2, 1.02, 5.88], [10.19, 3.48, 7.02], [8.82, 1.43, 8.2], [11.56, 3.89, 9.34], [10.19, 1.85, 10.54], [10.18, 4.31, 11.6], [11.57, 2.29, 12.9], [10.18, 4.3, 14.17], [10.2, 1.84, 15.21], [11.56, 3.89, 16.43], [8.83, 1.42, 17.56], [10.2, 3.48, 18.74], [10.2, 1.02, 19.89], [11.56, 3.07, 21.06], [8.84, 0.62, 22.2], [10.2, 2.67, 23.42], [2.16, 4.31, 11.61]]}, "run_times": ["search for forms and paths on the learned potential PET-MAD, 12 runs (107 to 154 atoms): 2 to 2,451 s each on 8 vCPUs (AMD EPYC, Intel Xeon).", "search for forms and paths on the learned potential PET-MAD, 2 runs (153 to 155 atoms): 779 to 8,846 s each on 16 vCPUs (AMD EPYC).", "force constants on the learned potential PET-MAD, from which DFT's optimiser starts, 9 runs (153 to 154 atoms): 42 to 221 s each on 8 vCPUs (AMD EPYC, Intel Xeon).", "r²SCAN relaxations of forms, paths and saddles in the DFT code, 10 runs (153 to 154 atoms): 20 to 85 s each on one H100.", "r²SCAN single point, with a search for lower electronic states, in the DFT code, 19 runs (107 to 154 atoms): 42 to 98 s each on one H100.", "PBEsol stresses of the perfect crystal, for its lattice, in the DFT code (1 atoms): 5 s on 16 vCPUs (AMD EPYC).", "PBEsol single point, with a search for lower electronic states, in the DFT code, 6 runs (153 to 154 atoms): 28 to 40 s each on one H100.", "RPBE stresses of the perfect crystal, for its lattice, in the DFT code (1 atoms): 5 s on 16 vCPUs (AMD EPYC).", "RPBE single point, with a search for lower electronic states, in the DFT code, 6 runs (153 to 154 atoms): 27 to 35 s each on one H100.", "r²SCAN single point, with a search for lower electronic states, in the DFT code, 2 runs (108 to 154 atoms): 49 to 67 s each on one H200.", "PBEsol single point, with a search for lower electronic states, in the DFT code (154 atoms): 477 s on 16 vCPUs (AMD EPYC).", "RPBE single point, with a search for lower electronic states, in the DFT code (154 atoms): 971 s on 16 vCPUs (AMD EPYC 9755).", "r²SCAN relaxations of forms, paths and saddles in the DFT code, 5 runs (107 to 108 atoms): 485 to 994 s each on 8 vCPUs (AMD EPYC 9755).", "PBEsol single point, with a search for lower electronic states, in the DFT code, 5 runs (107 to 108 atoms): 180 to 297 s each on 8 vCPUs (AMD EPYC, AMD EPYC 9755).", "RPBE single point, with a search for lower electronic states, in the DFT code, 5 runs (107 to 108 atoms): 248 to 335 s each on 8 vCPUs (AMD EPYC, AMD EPYC 9755)."]}